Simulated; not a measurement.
{"reaction": "RuF5 + CH3CH(CH3)OH → Ru(CH3CH(CH3)O)F4 + HF", "what": "Protolysis in the gas: the CH3CH(CH3)O of CH3CH(CH3)OH takes the place of F on Ru, and that leaves with its H.", "abbreviations": {"CH3CH(CH3)O": "isopropoxide"}, "about": "One reaction of two uncharged molecules in the gas. The first is a precursor for atomic layer or chemical vapour deposition, a fragment of one or the product of its earlier exchanges, and the other a co-reactant, etchant, by-product or radical that it may meet. Such reactions run where doses overlap, and are only analogues of those on a surface. The reaction was listed by rule, so the same pair may react faster in another way, and its molecules may never have been made. Each is taken as a monomer, though some, such as BH3 and many of Al's, dimerise. Formulas show which atoms are joined, and no multiple bonds.", "method": {"program": "PySCF 2.15.1, in Gaussian basis sets with density fitting. Elements beyond Kr have scalar-relativistic core potentials, and lighter ones no relativity.", "search": "The learned potential OrbMol-v2 searched each molecule's shapes, conformers and spins. It sought the path from random guesses with the bonds half made, and by drawing the free molecules together, and followed each saddle down on both sides. Isomers of one complex are taken to interconvert freely.", "structures": "The lowest few forms of each molecule and the lowest path's saddles were relaxed in ωB97X-D3(BJ), in def2-TZVP with def2-SVP on C and H. So were that path's intermediates, and the reactants' complex and the deepest one where the potential binds them by over 34 kJ/mol, in one whole spin. That functional also gave the harmonic vibrations (by finite differences), the dipoles, the Mayer bond orders and the Hirshfeld charges, whose free atoms are spherical, spin-restricted Hartree–Fock ones.", "energies": "Single points on those structures in def2-TZVPD, with no counterpoise correction. ωB97M-V is the main method, and each molecule has the spin that is lowest in it. Open shells are unrestricted, and so is a singlet saddle, pair's complex or molecule with a partly filled d shell, where ωB97X-D3(BJ) finds that lower. Those states were tested for stability only in that functional, from which the others start. The d⁰ molecules of Cr, Ru and Os were tested too, unless a doubt says otherwise, but are taken as open shells only where all four functionals prefer that by 8 kJ/mol or more, since exact exchange favours it. Other singlet molecules are restricted and untested. r²SCAN has no exact exchange, and usually puts barriers too low. Spin–orbit coupling is left out, but for the levels of free O, OH and halogen atoms, which are from separate first-order PBE0 runs in our DFT code.", "thermal_terms": "Ideal gases at 1 bar, of rigid rotors with unscaled harmonic vibrations, each in one conformer. The entropy of modes under about 100 cm⁻¹ is damped by Grimme's formula. All the methods share these terms.", "rates": "Transition-state theory from the free reactants over each saddle, with Eckart's tunnelling. That is in series with their meeting, as hard spheres 5 Å across, and with the products' parting, by detailed balance with such a meeting (or for a single product, with its falling apart at kT/h). They're forward rates, in the limit of high pressure, with any complex in a steady state. An error of 10 kJ/mol changes one eightfold at 300 °C. The shared entropies' error can be tenfold too, and isn't in the spread."}, "known_errors": ["Against measurements on small molecules, ωB97M-V missed three of our five marks. Its reaction enthalpies are off by 7 kJ/mol on average (8%) in 27 cases with no transition metal, which passed, and by 20 (24%) in 14 with one, which missed. Its 16 rates of abstraction are off threefold on average, which passed. Its 12 other rates are off twentyfold, and their changes between like cases by 106%, which missed. The worst are its only two of transition metals: Ti(NMe2)4 with NH3 is ten million times too slow, for no known reason, and Fe(CO)4 with H2, which changes spin, 20,000 times too fast. Its 20 activation energies are off by 7 kJ/mol (42%), which missed. In that order CCSD(T), which lacks that Ti case, is off by 6%, 16%, elevenfold, eightfold and 21%. Four more cases have no calculated rate. Nearly all the rates are of silanes and germanes, and none is of Mo, W, Ru, Rh or Ir, nor of an exchange between centres, a silylation, an addition to an oxo or a transfer of O.", "In 47 random cases with a rate, most of them small, a separate search from other random starts gave one over ten times higher in 1 (2%), by 300,000 times, and over ten times lower in 2.", "DFT refines only the potential's lowest saddle for a stage, unless that fails. "], "molecules": {"RuF5": {"spin": "quartet", "reacting_bonds": ["Ru–F 1.83 Å, order 0.89"], "charges_e": ["Ru +1.02"], "dipole_D": 0.68, "symmetry_number": 4}, "CH3CH(CH3)OH": {"spin": "singlet", "reacting_bonds": ["H–O 0.96 Å, order 0.98"], "dipole_D": 1.7, "symmetry_number": 1}, "Ru(CH3CH(CH3)O)F4": {"spin": "quartet", "other_spins_over_it_kJ_mol": {"doublet": {"ωB97M-V": 31.8, "PW6B95-D3(BJ)": 35.3, "PBE0-D3(BJ)": 43.1, "r²SCAN-D4": 53.8}}, "reacting_bonds": ["Ru–O 1.78 Å, order 1.21"], "charges_e": ["Ru +0.95"], "dipole_D": 3.89, "symmetry_number": 1}, "HF": {"spin": "singlet", "reacting_bonds": ["H–F 0.93 Å, order 0.97"], "dipole_D": 1.9, "symmetry_number": 1}}, "reaction_enthalpy_at_298_K_kJ_mol": {"ωB97M-V": -77.5, "PW6B95-D3(BJ)": -83.2, "PBE0-D3(BJ)": -80.0, "r²SCAN-D4": -74.6, "range": "8.6 kJ/mol, 11% of their mean size", "signs": "agree"}, "of_which_zero_point_kJ_mol": -6.7, "reaction_entropy_at_298_K_J_mol_K": -26.6, "ωB97M-V_reaction_free_energy_at_1_bar_kJ_mol": {"100 °C": -67.1, "200 °C": -63.7, "300 °C": -60.5, "400 °C": -57.3}, "paths": [{"whole_spin": "quartet", "tries": 176, "path": "The lowest found. A lower one may exist.", "stages": [{"imaginary_mode_cm-1": "389i", "enthalpy_over_the_free_reactants_at_298_K_kJ_mol": {"ωB97M-V": -95.2, "PW6B95-D3(BJ)": -92.1, "PBE0-D3(BJ)": -94.8, "r²SCAN-D4": -107.2, "range": "15.1 kJ/mol, 16% of their mean size", "signs": "agree"}, "of_which_zero_point_kJ_mol": -2.0, "entropy_at_298_K_J_mol_K": -178.4, "parting": ["Ru–F 2.12 Å, order 0.43", "H–O 1.41 Å, order 0.25"], "forming": ["Ru–O 1.92 Å, order 0.78", "H–F 1.05 Å, order 0.67"], "charge_on_the_first_reactants_atoms_e": -0.11, "spin_on_them": 2.85, "structure_Å": "Ru 0.00 0.00 0.00; F -0.34 1.24 -1.30; F -1.26 0.77 1.09; F 1.41 0.92 0.64; F 0.25 -1.35 1.22; F -1.40 -1.24 -1.00; C 1.93 -2.98 -2.31; H 2.22 -2.40 -3.20; H 2.68 -3.78 -2.16; H 0.96 -3.45 -2.51; C 1.88 -2.09 -1.08; H 1.56 -2.68 -0.20; C 3.19 -1.39 -0.78; H 3.13 -0.78 0.13; H 3.49 -0.75 -1.62; H 3.98 -2.15 -0.62; O 0.85 -1.10 -1.33; H -0.50 -1.49 -1.46"}], "lowest_complexes_found": [{"what": "the reactants' complex", "enthalpy_over_the_free_reactants_at_298_K_kJ_mol": {"ωB97M-V": -174.4, "PW6B95-D3(BJ)": -167.6, "PBE0-D3(BJ)": -166.1, "r²SCAN-D4": -175.3, "range": "9.2 kJ/mol, 5% of their mean size", "signs": "agree"}, "entropy_at_298_K_J_mol_K": -175.7, "parting": ["Ru–F 1.85 Å, order 0.83", "H–O 0.97 Å, order 0.92"], "forming": ["Ru–O 2.07 Å, order 0.48", "H–F 2.32 Å, order 0.00"], "charge_on_the_first_reactants_atoms_e": -0.29, "spin_on_them": 2.98}]}], "rates": {"°C": [100, 200, 300, 400], "log10_rate_constant_cm3_per_molecule_and_s": {"ωB97M-V": [-9.5, -9.4, -9.4, -9.4], "PW6B95-D3(BJ)": [-9.5, -9.4, -9.4, -9.4], "PBE0-D3(BJ)": [-9.5, -9.4, -9.4, -9.4], "r²SCAN-D4": [-9.5, -9.4, -9.4, -9.4], "range": [0.0, 0.0, 0.0, 0.0]}, "ωB97M-V_log10_chance_per_collision": [0.0, 0.0, 0.0, 0.0], "ωB97M-V_limited_at_300_°C_by": "the reactants' meeting, so this is only a ceiling, and the need to line up can make the real rate far lower", "ωB97M-V_tunnelling_factor_at_the_highest_saddle": [1.0, 1.0, 1.0, 1.0]}, "doubts": ["Some of these results are doubtful; see the notes after them."], "notes_on_the_results": {"doubts": ["Its highest saddle lies below the free reactants in electronic energy, where transition-state theory overstates the rate. No barrier was sought on the way into the complex before it."]}, "run_times": ["search over shapes, conformers and spins, with the learned potential OrbMol-v2, 4 runs (2 to 16 atoms): 12 to 106 s each on 4 vCPUs (AMD EPYC).", "ωB97X-D3(BJ) relaxations and vibrations, and single points in four functionals, in PySCF, 2 runs (6 to 16 atoms): 3,243 to 4,537 s each on 16 vCPUs (AMD EPYC).", "ωB97X-D3(BJ) relaxations and vibrations, and single points in four functionals, in PySCF, 2 runs (2 to 12 atoms): 10 to 201 s each on 4 vCPUs (AMD EPYC).", "search for a reaction's path, with the learned potential OrbMol-v2, 2 runs (18 atoms): 453 to 492 s each on 16 vCPUs (AMD EPYC).", "ωB97X-D3(BJ) saddle search and vibrations, and single points in four functionals, in PySCF (18 atoms): 1,855 s on 16 vCPUs (AMD EPYC).", "ωB97X-D3(BJ) relaxation of a complex, its vibrations, and single points in four functionals, in PySCF (18 atoms): 2,120 s on 16 vCPUs (AMD EPYC)."]}